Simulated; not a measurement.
{"formula": "La2AuIn7", "space_group": "P4mm", "property": "orbital make-up of the electronic states", "method": {"name": "r²SCAN, with Löwdin's projections of the states", "program": "our DFT code", "known_error": "In our tests on 61 crystals, our DFT code and VASP agreed within 0.05 eV on a centre and 1 point on a share nine times in ten, but another choice of orbitals often changes a share by 10 to 60% of itself, and typically moves a centre by 0.1 eV, or by 0.3 for an early metal's d and 0.7 for a metal's p."}, "notes": ["Our DFT code projects the states on free atoms' orbitals, made orthogonal by Löwdin's method, and our own script averages over energy, so counts and shares are approximate.", "A shell's centre is the mean energy of the middle 80% of its filled states, over all its element's atoms, and its marks are the means around their 10% and 90% points. Its count includes its share of the bonds, so a formally empty shell has one too.", "Energies are from the Fermi level, and states are counted down to −12 eV, or −17 for La 5d, In 5s and In 5p. A shell may have gaps between its marks, so its centre is a mean and needn't be a level. Weight in a distant band can pull a mark far out, and the centre too.", "Densities of states are of both spins, and are converged to about 5%, except beside narrow peaks and in dips. Those at the Fermi level are averaged over about 0.1 eV, so beside a steep edge they take in its tail.", "The rest of the states lies in shells that aren't named, such as most elements' outer s, or in no orbital, as between the atoms. Most metals' empty p shells aren't projected on, so their neighbours' counts and shares take in part of that weight.", "The d shell of La is wide enough to take in part of the neighbours' states, so its weight in the filled states and at the Fermi level can be too high.", "The f shell of La is empty in the free atom, so its count is mixed in from other states, and its weight in the filled states and at the Fermi level depends much on the projection.", "These states are calculated without spin–orbit coupling, which would split Au 5d and In 5p."], "values": {"filled_shells": {"La 5d": {"electrons_per_atom": 2.0, "centre_eV": -2.26, "lower_mark_eV": -6.5, "upper_mark_eV": -0.5}, "La 4f": {"electrons_per_atom": 0.2, "centre_eV": -1.24, "lower_mark_eV": -4.2, "upper_mark_eV": -0.2}, "Au 5d": {"electrons_per_atom": 9.5, "centre_eV": -5.33, "lower_mark_eV": -6.1, "upper_mark_eV": -4.2}, "In 5s": {"electrons_per_atom": 1.1, "centre_eV": -6.19, "lower_mark_eV": -9.2, "upper_mark_eV": -2.1}, "In 5p": {"electrons_per_atom": 2.1, "centre_eV": -3.45, "lower_mark_eV": -7.7, "upper_mark_eV": -1.0}}, "states_at_the_fermi_level_per_eV_per_atom": 0.28, "mean_states_per_eV_per_atom_in_ranges_from_the_fermi_level": {"−1.5 to 0 eV": 0.36, "−0.3 to 0 eV": 0.27, "0 to 0.3 eV": 0.5, "0 to 1.5 eV": 2.22}, "shares_at_the_fermi_level_percent": {"In 5p": 35, "La 5d": 32, "In 5s": 15, "La 4f": 10, "Au 5d": 2, "the rest": 5}, "states_at_the_fermi_level_per_eV_per_atom_of_its_element": {"La 5d": 0.45, "La 4f": 0.14, "Au 5d": 0.066, "In 5s": 0.061, "In 5p": 0.14}}, "structure": {"cell": {"a": 4.737, "c": 11.881}, "sites": [["La", "1a", 0, 0, 0], ["La", "1b", 0.5, 0.5, 0.49], ["Au", "1a", 0, 0, 0.374], ["In", "1a", 0, 0, 0.5945], ["In", "1b", 0.5, 0.5, 0.109], ["In", "1b", 0.5, 0.5, 0.8804], ["In", "2c", 0.5, 0, 0.2547], ["In", "2c", 0.5, 0, 0.7394]], "relaxed_in": "r²SCAN", "starting_structure": "a guess, made by putting other elements into another crystal's structure, and relaxing or resizing it with learned potentials"}, "ground_state": {"method": "r²SCAN", "program": "our DFT code", "energy_above_hull_meV_per_atom": 63, "magnetic_order": "none"}, "notes_on_the_results": {"notes": ["Within 1.5 eV of the Fermi level the density of states, per eV and atom and averaged over about 0.1 eV, is highest (7.57) at +1.20 eV. It stays above half of that from +1.02 to +1.38 eV. Within 1.5 eV of the Fermi level it is lowest (0.22) at −0.05 eV."]}, "run_times": {"this_property": ["Our DFT code, r²SCAN single point with density of states (10 atoms, 192 k-points, 1,176-point k-mesh for the density of states): 36 s on 16 vCPUs (AMD EPYC)."]}}